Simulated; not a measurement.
{"formula": "Ca2Sc3Ge4", "space_group": "Pnma", "property": "orbital make-up of the electronic states", "method": {"name": "r²SCAN, with Löwdin's projections of the states", "program": "our DFT code", "known_error": "In our tests on 61 crystals, our DFT code and VASP agreed within 0.05 eV on a centre and 1 point on a share nine times in ten, but another choice of orbitals often changes a share by 10 to 60% of itself, and typically moves a centre by 0.1 eV, or by 0.3 for an early metal's d and 0.7 for a metal's p."}, "notes": ["Our DFT code projects the states on free atoms' orbitals, made orthogonal by Löwdin's method, and our own script averages over energy, so counts and shares are approximate.", "A shell's centre is the mean energy of the middle 80% of its filled states, over all its element's atoms, and its marks are the means around their 10% and 90% points. Its count includes its share of the bonds, so a formally empty shell has one too.", "Energies are from the Fermi level, and states are counted down to −17 eV. A shell may have gaps between its marks, so its centre is a mean and needn't be a level. Weight in a distant band can pull a mark far out, and the centre too.", "Densities of states are of both spins, and are converged to about 5%, except beside narrow peaks and in dips. Those at the Fermi level are averaged over about 0.1 eV, so beside a steep edge they take in its tail.", "The rest of the states lies in shells that aren't named, such as most elements' outer s, or in no orbital, as between the atoms. Most metals' empty p shells aren't projected on, so their neighbours' counts and shares take in part of that weight.", "The empty d shell of Ca is projected on for the shares, and not for the counts.", "The d shells of Ca and Sc are wide enough to take in part of the neighbours' states, so their weight in the filled states and at the Fermi level can be too high."], "structure": {"cell": {"a": 7.172, "b": 14.337, "c": 7.595}, "sites": [["Ca", "8d", 0.0096, 0.094, 0.178], ["Sc", "4c", 0.3465, 0.25, 0.009], ["Sc", "8d", 0.1792, 0.1242, 0.6679], ["Ge", "4c", 0.2175, 0.25, 0.3744], ["Ge", "4c", 0.48, 0.25, 0.631], ["Ge", "8d", 0.1554, 0.543, 0.4616]], "relaxed_in": "r²SCAN", "starting_structure": "a guess, made by putting other elements into another crystal's structure, and relaxing or resizing it with learned potentials"}, "values": {"filled_shells": {"Sc 3d": {"electrons_per_atom": 1.8, "centre_eV": -1.98, "lower_mark_eV": -6.0, "upper_mark_eV": -0.4}, "Ge 4s": {"electrons_per_atom": 1.5, "centre_eV": -8.58, "lower_mark_eV": -10.0, "upper_mark_eV": -6.0}, "Ge 4p": {"electrons_per_atom": 3.5, "centre_eV": -2.38, "lower_mark_eV": -4.6, "upper_mark_eV": -1.0}}, "states_at_the_fermi_level_per_eV_per_atom": 0.47, "mean_states_per_eV_per_atom_in_ranges_from_the_fermi_level": {"−1.5 to 0 eV": 0.48, "−0.3 to 0 eV": 0.38, "0 to 0.3 eV": 0.48, "0 to 1.5 eV": 0.7}, "shares_at_the_fermi_level_percent": {"Sc 3d": 57, "Ge 4p": 23, "Ca 3d": 13, "Ge 4s": 2, "the rest": 6}, "states_at_the_fermi_level_per_eV_per_atom_of_its_element": {"Ca 3d": 0.27, "Sc 3d": 0.79, "Ge 4s": 0.02, "Ge 4p": 0.24}}, "ground_state": {"method": "r²SCAN", "program": "our DFT code", "energy_above_hull_meV_per_atom": 0, "magnetic_order": "none"}, "notes_on_the_results": {"notes": ["Within 1.5 eV of the Fermi level the density of states, per eV and atom and averaged over about 0.1 eV, is highest (1.04) at +0.55 eV. It stays above half of that from +0.23 to +1.18 eV. Unaveraged, it is under 0.002, as in a gap or a very light band, from about −0.49 to −0.24 eV."]}, "run_times": {"this_property": ["Our DFT code, r²SCAN single point with density of states, 2 runs (36 atoms, 75 k-points, 405-point k-mesh for the density of states): 3.3 to 3.5 min each on 16 vCPUs (Intel Xeon).", "Of these, the runs added for the analysis of the shells (methods run: r²SCAN) used 56 vCPU-minutes.", "Of these, the runs added for the analysis of the Fermi level (methods run: r²SCAN) used 53 vCPU-minutes.", "A calculation may also rest on runs that weren't added for it."]}}